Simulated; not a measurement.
{"material": "P4/nmm SnO(001) on Pnma SrSnO₃(010)", "family": "junctions of semiconductors and insulators", "design": {"substrate": "SrSnO3", "film": "SnO", "fit": 1}, "method": "One abrupt interface between two stoichiometric slabs in vacuum, at 0 K, with the film strained to the substrate. Indices are on the axes of each space group's standard setting. Each crystal was relaxed beforehand in r²SCAN+rVV10 in VASP. The learned potential PET-MAD ranked its faces and endings, and with D3 chose the arrangement, and but for magnetic metals and some other magnets set the film's thinning and inner displacements and each slab's far face, which DFT holds as they are. r²SCAN+rVV10 in our DFT code (PAW, 480 eV, dipole correction) relaxed up to 6 Å on each side of the interface, and the same atoms of each slab alone, for up to three pairs of endings. The values are those of the pair with the highest work of separation less the cost of its two cuts, which is the potential's less what the bare slabs gain in DFT. Band edges are those of the unstrained bulk crystals in HSE06, plus any spin–orbit shift from r²SCAN in VASP, lined up by the atoms' potentials in each slab's middle, and followed to the interface along any field there.", "check_against_measurements": {"summary": "The valence offsets were compared with published measurements on 103 pairs, whatever face was measured, and the conduction offsets on 40, many of them derived from measured gaps. They were 0.91 and 0.93 eV off (root mean square). Half of the valence offsets were within 0.38 eV, but 19 missed by over 1 eV, and the worst by 3.9 eV. Sorted afterwards, those with a face that is said to be made neutral by a partly filled plane, or with a warning of a field, did no better than predicting no change, and those with a gap of over 6 eV were about 1.2 eV off. The work and the dipole are unchecked. About a fifth of the library was added after this comparison: most of its magnets, ordered alloys and semimetals, every crystal of over 24 atoms, and those with Pr, Nd or a noble gas.", "properties": {"valence offset": {"bar": "missed, with a mean error in a change of 0.92 eV, against a bar of 0.35 and 1.76 for predicting no change", "least_change_taken_as_resolved": "0.95 eV"}, "conduction offset": {"bar": "missed, with a mean error in a change of 0.70 eV, against a bar of 0.35 and 1.42 for predicting no change", "least_change_taken_as_resolved": "0.95 eV"}}}, "warnings": ["Nothing tests how far the two crystals would react in time, or whether this interface could be grown. Other faces, endings or oxygen contents can give very different values."], "caution": "Some of these results are doubtful; see the notes after them.", "substrate": {"formula": "SrSnO3", "space_group": "Pnma", "lattice_lengths_A": [5.719, 8.081, 5.718], "face": "(010)", "cells_in_the_ending": 1, "outer_planes_before_relaxing": "Sn₂O₂, O₂ at 0.6 Å, Sr₂O₂ at 2.3 Å", "on_the_relaxed_bare_face": "each element's outermost atom lies at a depth of 0.0 Å for O, 0.3 Å for Sn and 2.2 Å for Sr", "hse06_gap_eV": 3.57, "r2scan_rvv10_gap_without_spin_orbit_coupling_eV": 2.65, "spin_orbit_coupling_included": true, "bare_ionisation_energy_eV": 7.12, "bare_electron_affinity_eV": 3.55}, "film": {"formula": "SnO", "space_group": "P4/nmm", "lattice_lengths_A": [3.797, 3.797, 4.771], "face": "(001)", "cells_in_the_ending": 1, "outer_planes_before_relaxing": "Sn, O₂ at 1.2 Å, Sn at 2.3 Å", "on_the_relaxed_bare_face": "each element's outermost atom lies at a depth of 0.0 Å for Sn and 1.2 Å for O", "note": "The lattice lengths are the unstrained crystal's, and the bare levels the strained film's.", "hse06_gap_eV": 0.24, "r2scan_rvv10_gap_without_spin_orbit_coupling_eV": -0.01, "spin_orbit_coupling_included": true, "bare_ionisation_energy_eV": 4.38, "bare_electron_affinity_eV": 4.14}, "fit": "5 cells of SnO(001) on 2 of SrSnO₃(010), with [2-10] along [101], in 65.4 Å² and 200 atoms; the film is strained by −4.8% and −4.8% in the plane and +4.3% along its normal", "values": {"valence_offset_eV": 3.07, "conduction_offset_eV": -0.26, "work_of_separation_J_per_m2": 0.85, "shortest_distance_across_A": 2.08, "interface_dipole_eV": 0.34, "alignment": "straddling (type I), with the lower conduction edge in SnO and the higher valence edge in SnO"}, "standard_errors": {}, "definitions": {"valence_offset_eV": "The film's valence edge less the substrate's.", "conduction_offset_eV": "The film's conduction edge less the substrate's.", "work_of_separation_J_per_m2": "The energy to part the interface into two relaxed slabs, with the film still strained.", "shortest_distance_across_A": "The shortest distance between an atom of the substrate and one of the film.", "interface_dipole_eV": "How far joining raises the film's levels against the substrate's, from where a common vacuum level puts them."}, "search": ["the learned potential PET-MAD, with D3's dispersion, relaxed 32 placings of 2 pairs of endings, and has a work of separation of 0.78 J/m² for this one", "SrSnO₃ ends, before relaxing and in one cell of its face, in Sn₂O₂, O₂ at 0.6 Å, Sr₂O₂ at 2.3 Å", "SnO ends, before relaxing and in one cell of its face, in Sn, O₂ at 1.2 Å, Sn at 2.3 Å"], "other_endings": ["in the same DFT with SrSnO₃ ending in Sr₂O₂, Sn₂O₂ at 1.9 Å, O₂ at 2.3 Å, which ranks 0.53 J/m² behind: valence offset +1.45 eV, conduction offset −1.88 eV, dipole +0.48 eV and work of separation 0.32 J/m², with a bare ionisation energy of 5.35 eV for SrSnO₃ and Sn–O nearest across (its joined cell's furthest atom, of Sr, moved 0.24 Å; less sure, for next to no gap in the joined cell and states deep in a bare slab's gap)"], "bonding": "shortest distance across 2.08 Å (Sn–O, the film's atom first); contacts within 1.17 times their covalent radii and 0.7 Å of both atoms' shortest: Sn–O 6.1 per nm² at 2.08–2.21 Å, Sn–Sn 4.6 per nm² at 2.90–3.17 Å", "structure": {"cell_A": [[5.718, 5.719, 0.0], [-5.718, 5.719, 0.0], [0.0, 0.0, 57.6]], "symbols": "Sr Sr O O O O Sn Sn O O Sr Sr O O O O Sn Sn O O Sr Sr O O O O Sn Sn O O Sr Sr O O O O Sn Sn O O Sr Sr O O O O Sn Sn O O Sr Sr O O O O Sn Sn O O Sr Sr O O O O Sn Sn O O Sr Sr O O O O Sn Sn O O Sr Sr O O O O Sn Sn O O Sr Sr O O O O Sn Sn O O Sn O O Sn Sn O O Sn Sn O O Sn Sn O O Sn Sn O O Sn Sn O O Sn Sn O O Sn Sn O O Sn Sn O O Sn Sn O O Sn Sn O O Sn Sn O O Sn Sn O O Sn Sn O O Sn Sn O O Sn Sn O O Sn Sn O O Sn Sn O O Sn Sn O O Sn Sn O O Sn Sn O O Sn Sn O O Sn Sn O O Sn Sn O O Sn Sn O O Sn", "substrate_atoms": 100, "positions_from_the_learned_potential_A": [[2.77, 5.52, 7.02], [0.09, 8.39, 7.02], [2.56, 2.95, 6.84], [-5.42, 5.81, 6.84], [-1.68, 6.89, 8.64], [-1.18, 9.75, 8.64], [-2.85, 8.56, 8.86], [-0.01, 11.42, 8.85], [1.67, 4.52, 9.13], [1.19, 1.66, 9.13], [-2.88, 5.88, 10.91], [0.02, 3.02, 10.91], [-2.49, 8.5, 10.88], [5.35, 5.64, 10.88], [1.24, 1.62, 12.62], [1.62, 4.47, 12.62], [0.0, 0.0, 12.91], [2.86, 2.86, 12.91], [-1.24, 9.82, 13.19], [-1.62, 6.96, 13.19], [2.89, 5.57, 14.93], [-0.03, 8.43, 14.93], [2.48, 2.93, 14.93], [-5.34, 5.79, 14.93], [-1.62, 6.96, 16.66], [-1.24, 9.82, 16.66], [2.86, 2.86, 16.95], [0.0, 0.0, 16.95], [1.62, 4.47, 17.23], [1.24, 1.62, 17.23], [-2.89, 5.87, 18.97], [0.03, 3.01, 18.97], [-2.48, 8.51, 18.97], [5.34, 5.65, 18.97], [1.24, 1.62, 20.68], [1.6, 4.47, 20.84], [-0.0, 0.01, 20.98], [-2.85, 8.56, 20.98], [-1.27, 9.85, 21.28], [-1.61, 6.97, 21.17], [2.85, 5.65, 22.95], [-0.0, 8.51, 22.96], [2.56, 2.62, 23.02], [-5.29, 5.81, 23.0], [-1.78, 6.81, 25.03], [-1.28, 9.85, 24.59], [2.86, 2.92, 25.01], [5.63, 5.74, 24.98], [1.6, 4.45, 24.87], [1.38, 1.59, 25.68], [-2.94, 5.52, 7.02], [0.09, 2.67, 7.02], [2.56, 8.66, 6.84], [0.3, 5.81, 6.84], [4.04, 6.89, 8.64], [-1.18, 4.03, 8.64], [2.87, 8.56, 8.86], [-0.01, 5.71, 8.85], [-4.04, 4.52, 9.13], [1.19, 7.38, 9.13], [2.84, 5.88, 10.91], [0.02, 8.74, 10.91], [-2.49, 2.78, 10.88], [-0.37, 5.64, 10.88], [1.24, 7.33, 12.62], [-4.1, 4.47, 12.62], [0.0, 5.72, 12.91], [2.86, 8.58, 12.91], [-1.24, 4.1, 13.19], [4.1, 6.96, 13.19], [-2.83, 5.57, 14.93], [-0.03, 2.71, 14.93], [2.48, 8.65, 14.93], [0.38, 5.79, 14.93], [4.1, 6.96, 16.66], [-1.24, 4.1, 16.66], [2.86, 8.58, 16.95], [0.0, 5.72, 16.95], [-4.1, 4.47, 17.23], [1.24, 7.33, 17.23], [2.83, 5.87, 18.97], [0.03, 8.73, 18.97], [-2.48, 2.79, 18.97], [-0.38, 5.65, 18.97], [1.27, 7.32, 20.68], [-4.11, 4.46, 20.74], [-0.01, 5.74, 20.97], [-2.86, 2.86, 21.0], [-1.25, 4.13, 21.28], [4.12, 6.99, 21.25], [-2.83, 5.61, 22.93], [0.02, 2.73, 22.92], [2.43, 8.59, 23.08], [0.3, 6.02, 23.0], [4.23, 7.06, 24.48], [-1.3, 4.19, 24.47], [-2.71, 2.86, 25.09], [-0.02, 5.61, 24.95], [-4.08, 4.68, 25.24], [0.95, 7.21, 25.6], [1.55, 1.97, 50.76], [-0.17, 2.54, 49.53], [-4.74, 5.98, 49.53], [-0.74, 0.83, 48.32], [1.56, 1.96, 45.53], [-0.16, 2.54, 44.32], [-4.73, 5.97, 44.32], [-0.73, 0.82, 43.11], [1.56, 1.96, 40.56], [-0.16, 2.54, 39.34], [-4.73, 5.97, 39.34], [-0.73, 0.82, 38.13], [1.56, 1.96, 35.58], [-0.16, 2.54, 34.37], [-4.73, 5.97, 34.37], [-0.73, 0.82, 33.16], [1.45, 1.98, 30.15], [-0.55, 2.34, 28.83], [-4.72, 5.94, 29.05], [5.02, 6.25, 27.79], [-0.74, 6.55, 50.76], [-2.45, 7.12, 49.53], [-1.31, 4.83, 49.53], [-3.02, 5.4, 48.32], [-0.73, 6.54, 45.53], [-2.44, 7.11, 44.32], [-1.3, 4.82, 44.32], [-3.02, 5.4, 43.11], [-0.73, 6.54, 40.56], [-2.44, 7.11, 39.34], [-1.3, 4.82, 39.34], [-3.02, 5.4, 38.13], [-0.73, 6.54, 35.58], [-2.44, 7.11, 34.37], [-1.3, 4.82, 34.37], [-3.02, 5.4, 33.16], [-0.72, 6.65, 30.38], [-2.28, 7.56, 29.35], [-1.14, 4.75, 29.68], [-3.02, 5.88, 26.61], [0.41, 9.98, 50.76], [4.41, 4.83, 49.53], [-0.16, 8.26, 49.53], [-1.88, 8.84, 48.32], [0.42, 9.97, 45.53], [4.42, 4.82, 44.32], [-0.16, 8.25, 44.32], [-1.87, 8.83, 43.11], [0.42, 9.97, 40.56], [4.42, 4.82, 39.34], [-0.16, 8.25, 39.34], [-1.87, 8.83, 38.13], [0.42, 9.97, 35.58], [4.42, 4.82, 34.37], [-0.16, 8.25, 34.37], [-1.87, 8.83, 33.16], [0.57, 9.81, 29.94], [4.26, 4.75, 29.2], [0.06, 9.04, 27.95], [-2.02, 8.94, 27.85], [-1.88, 3.12, 50.76], [-3.6, 3.69, 49.53], [3.27, 7.12, 49.53], [1.55, 7.69, 48.32], [-1.87, 3.11, 45.53], [-3.59, 3.68, 44.32], [3.27, 7.11, 44.32], [1.56, 7.68, 43.11], [-1.87, 3.11, 40.56], [-3.59, 3.68, 39.34], [3.27, 7.11, 39.34], [1.56, 7.68, 38.13], [-1.87, 3.11, 35.58], [-3.59, 3.68, 34.37], [3.27, 7.11, 34.37], [1.56, 7.68, 33.16], [-1.86, 2.97, 30.41], [2.32, 8.88, 29.1], [2.94, 6.37, 27.95], [1.59, 7.8, 27.47], [2.69, 5.4, 50.76], [0.98, 5.98, 49.53], [2.12, 3.69, 49.53], [0.41, 4.26, 48.32], [2.7, 5.39, 45.53], [0.99, 5.97, 44.32], [2.13, 3.68, 44.32], [0.42, 4.25, 43.11], [2.7, 5.39, 40.56], [0.99, 5.97, 39.34], [2.13, 3.68, 39.34], [0.42, 4.25, 38.13], [2.7, 5.39, 35.58], [0.99, 5.97, 34.37], [2.13, 3.68, 34.37], [0.42, 4.25, 33.16], [2.41, 5.59, 29.86], [0.5, 6.42, 28.66], [1.69, 3.82, 28.89], [-0.12, 4.37, 27.91]], "relaxed_positions_A": [[2.77, 5.52, 7.02], [0.09, 8.39, 7.02], [2.56, 2.95, 6.84], [-5.42, 5.81, 6.84], [-1.68, 6.89, 8.64], [-1.18, 9.75, 8.64], [-2.85, 8.56, 8.86], [-0.01, 11.42, 8.85], [1.67, 4.52, 9.13], [1.19, 1.66, 9.13], [-2.88, 5.88, 10.91], [0.02, 3.02, 10.91], [-2.49, 8.5, 10.88], [5.35, 5.64, 10.88], [1.24, 1.62, 12.62], [1.62, 4.47, 12.62], [0.0, 0.0, 12.91], [2.86, 2.86, 12.91], [-1.24, 9.82, 13.19], [-1.62, 6.96, 13.19], [2.89, 5.57, 14.93], [-0.03, 8.43, 14.93], [2.48, 2.93, 14.93], [-5.34, 5.79, 14.93], [-1.62, 6.96, 16.66], [-1.24, 9.82, 16.66], [2.86, 2.86, 16.95], [0.0, 0.0, 16.95], [1.62, 4.47, 17.23], [1.24, 1.62, 17.23], [-2.89, 5.87, 18.97], [0.03, 3.01, 18.97], [-2.48, 8.51, 18.97], [5.34, 5.65, 18.97], [1.25, 1.61, 20.66], [1.6, 4.46, 20.82], [-0.0, 0.02, 20.98], [-2.85, 8.56, 20.98], [-1.27, 9.85, 21.26], [-1.61, 6.96, 21.14], [2.85, 5.64, 22.94], [-0.04, 8.5, 22.97], [2.61, 2.59, 23.01], [-5.3, 5.83, 22.99], [-1.76, 6.82, 25.03], [-1.3, 9.87, 24.56], [2.87, 2.92, 25.02], [5.62, 5.74, 25.0], [1.55, 4.38, 24.76], [1.38, 1.58, 25.66], [-2.94, 5.52, 7.02], [0.09, 2.67, 7.02], [2.56, 8.66, 6.84], [0.3, 5.81, 6.84], [4.04, 6.89, 8.64], [-1.18, 4.03, 8.64], [2.87, 8.56, 8.86], [-0.01, 5.71, 8.85], [-4.04, 4.52, 9.13], [1.19, 7.38, 9.13], [2.84, 5.88, 10.91], [0.02, 8.74, 10.91], [-2.49, 2.78, 10.88], [-0.37, 5.64, 10.88], [1.24, 7.33, 12.62], [-4.1, 4.47, 12.62], [0.0, 5.72, 12.91], [2.86, 8.58, 12.91], [-1.24, 4.1, 13.19], [4.1, 6.96, 13.19], [-2.83, 5.57, 14.93], [-0.03, 2.71, 14.93], [2.48, 8.65, 14.93], [0.38, 5.79, 14.93], [4.1, 6.96, 16.66], [-1.24, 4.1, 16.66], [2.86, 8.58, 16.95], [0.0, 5.72, 16.95], [-4.1, 4.47, 17.23], [1.24, 7.33, 17.23], [2.83, 5.87, 18.97], [0.03, 8.73, 18.97], [-2.48, 2.79, 18.97], [-0.38, 5.65, 18.97], [1.27, 7.31, 20.67], [-4.12, 4.46, 20.72], [-0.01, 5.74, 20.98], [-2.86, 2.86, 21.0], [-1.25, 4.12, 21.28], [4.11, 6.99, 21.23], [-2.83, 5.61, 22.93], [0.05, 2.74, 22.95], [2.39, 8.57, 23.05], [0.28, 6.01, 22.99], [4.22, 7.08, 24.45], [-1.34, 4.19, 24.47], [-2.76, 2.85, 25.05], [-0.02, 5.59, 24.97], [-4.08, 4.68, 25.19], [1.02, 7.18, 25.57], [1.56, 1.97, 50.67], [-0.16, 2.54, 49.44], [-4.73, 5.97, 49.44], [-0.73, 0.83, 48.23], [1.57, 1.96, 45.44], [-0.15, 2.53, 44.23], [-4.72, 5.96, 44.23], [-0.72, 0.82, 43.02], [1.57, 1.96, 40.47], [-0.15, 2.53, 39.25], [-4.72, 5.96, 39.25], [-0.72, 0.82, 38.04], [1.57, 1.96, 35.49], [-0.15, 2.53, 34.28], [-4.72, 5.96, 34.28], [-0.72, 0.82, 33.07], [1.48, 1.97, 30.14], [-0.51, 2.36, 28.81], [-4.7, 5.93, 29.04], [5.05, 6.28, 27.79], [-0.73, 6.55, 50.67], [-2.44, 7.12, 49.44], [-1.3, 4.83, 49.44], [-3.01, 5.4, 48.23], [-0.72, 6.54, 45.44], [-2.44, 7.11, 44.23], [-1.29, 4.82, 44.23], [-3.01, 5.39, 43.02], [-0.72, 6.54, 40.47], [-2.44, 7.11, 39.25], [-1.29, 4.82, 39.25], [-3.01, 5.39, 38.04], [-0.72, 6.54, 35.49], [-2.44, 7.11, 34.28], [-1.29, 4.82, 34.28], [-3.01, 5.39, 33.07], [-0.74, 6.67, 30.38], [-2.27, 7.55, 29.28], [-1.14, 4.77, 29.66], [-3.01, 5.85, 26.58], [0.41, 9.98, 50.67], [4.42, 4.83, 49.44], [-0.16, 8.26, 49.44], [-1.87, 8.83, 48.23], [0.42, 9.97, 45.44], [4.43, 4.82, 44.23], [-0.15, 8.25, 44.23], [-1.86, 8.82, 43.02], [0.42, 9.97, 40.47], [4.43, 4.82, 39.25], [-0.15, 8.25, 39.25], [-1.86, 8.82, 38.04], [0.42, 9.97, 35.49], [4.43, 4.82, 34.28], [-0.15, 8.25, 34.28], [-1.86, 8.82, 33.07], [0.57, 9.81, 29.95], [4.29, 4.76, 29.17], [0.07, 9.01, 27.95], [-2.01, 8.96, 27.83], [-1.87, 3.11, 50.67], [-3.59, 3.69, 49.44], [3.27, 7.12, 49.44], [1.56, 7.69, 48.23], [-1.86, 3.1, 45.44], [-3.58, 3.68, 44.23], [3.28, 7.11, 44.23], [1.57, 7.68, 43.02], [-1.86, 3.1, 40.47], [-3.58, 3.68, 39.25], [3.28, 7.11, 39.25], [1.57, 7.68, 38.04], [-1.86, 3.1, 35.49], [-3.58, 3.68, 34.28], [3.28, 7.11, 34.28], [1.57, 7.68, 33.07], [-1.83, 3.0, 30.42], [2.31, 8.86, 29.15], [2.98, 6.4, 27.95], [1.63, 7.83, 27.46], [2.7, 5.4, 50.67], [0.99, 5.97, 49.44], [2.13, 3.69, 49.44], [0.42, 4.26, 48.23], [2.71, 5.39, 45.44], [1.0, 5.96, 44.23], [2.14, 3.68, 44.23], [0.42, 4.25, 43.02], [2.71, 5.39, 40.47], [1.0, 5.96, 39.25], [2.14, 3.68, 39.25], [0.42, 4.25, 38.04], [2.71, 5.39, 35.49], [1.0, 5.96, 34.28], [2.14, 3.68, 34.28], [0.42, 4.25, 33.07], [2.44, 5.63, 29.86], [0.56, 6.42, 28.7], [1.72, 3.85, 28.91], [-0.07, 4.42, 27.91]], "largest_force_eV_per_A": 0.046}, "notes_on_the_results": {"warnings": ["Alone, the slab of SnO has states deep in its gap, as a face that isn't fully reconstructed does. Its bare levels, the dipole and the work may therefore be far from a real surface's, and so may the line-up where the crystals hardly bond.", "r²SCAN all but closes SnO's gap, so its edges are less sure.", "The joined cell has next to no gap in r²SCAN, so the offsets depend on how the states there are filled.", "The joined cell has rearranged, moving an atom of Sn in SnO by 1.6 Å, and another search could end elsewhere.", "The crystals have begun to react or mix, and the values include that. These atoms have lost at least half of their shortest bonds to their own crystal, and are bonded to the other: 1 Sn of SnO (from O to O)."]}, "run_times": ["structure search with the learned potential PET-MAD and D3 (200 atoms): 603 s on 16 vCPUs (AMD EPYC).", "r²SCAN+rVV10 potentials and edges of a bulk crystal in our DFT code, 2 runs (4 to 20 atoms): 7 to 15 s each on 16 vCPUs (AMD EPYC, Intel Xeon).", "HSE06 band edges of a bulk crystal in our DFT code (20 atoms): 12 s on 60 vCPUs (AMD EPYC).", "HSE06 band edges of a bulk crystal in our DFT code (4 atoms): 8 s on 16 vCPUs (AMD EPYC).", "r²SCAN+rVV10 relaxation of a slab in our DFT code, 5 runs (100 to 200 atoms): 70 to 822 s each on 16 vCPUs (Intel Xeon).", "r²SCAN+rVV10 single point of a slab in our DFT code, 2 runs (200 atoms): 316 to 378 s each on 60 vCPUs (Intel Xeon).", "r²SCAN+rVV10 single point of a slab in our DFT code, 3 runs (100 atoms): 137 to 275 s each on 16 vCPUs (Intel Xeon)."]}